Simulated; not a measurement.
{"property": "segregation of a dopant, solute or vacancy to a planar fault", "host": "GaN", "host_structure": "wurtzite", "fault": "I2 stacking fault on (0 0 0 1)", "guest": "Te on a site of N, at a charge of +1", "series": ["Guests on sites of N at the I2 stacking fault on (0 0 0 1) in wurtzite GaN"], "definition": "A segregation energy is that of the cell with the guest at a site, less that with it at the reference, 12.6 Å from the fault's middle. A negative one means that the fault binds the guest. The cell has a uniform background of opposite charge, and no free carriers. The record is for this charge alone, which needn't be the stable one. The fault is polar: in r²SCAN an electron's potential energy steps by −0.191 eV across it, as the height rises towards the cation face. So a positive guest lies 0.191 eV higher anywhere above the fault, until free carriers screen the step. Its energies are shifted to count from the crystal on the other side, with the repeated cell's own field taken out. Every method takes r²SCAN's step, so they agree more than they otherwise would.", "method": "r²SCAN, with plane waves and PAW, in a fixed periodic cell of 240 sites, in which the faults lie 26 Å apart and the guest 11.0 Å from its images. The learned potential PET-MAD, which knows no charge, relaxed 24 starts, with the guest or its neighbours pushed off each site. r²SCAN relaxed every atom, from each ideal site, shaken and without symmetry. The plane waves faded out smoothly about a cutoff of 510 eV, with Gaussian smearing of 0.01 eV, and energies are taken to zero width. The k-mesh was 2×2×1, shifted off Γ. The DFT code's search for lower electronic states ran on each final structure, and included magnetic ones. HSE06 and PBEsol repeated the main sites as single points on r²SCAN's structures, at 480 and 480 eV. The structures were scaled by 1.000 for PBEsol, which brings the pure host to that functional's own volume. There is no spin–orbit coupling, and no vibration or temperature. Neighbours are listed out to 2.37 Å, or to 1.22 times the nearest one's distance if that is more.", "known_errors": "No segregation energy has been checked against a measurement. Wider or longer cells moved ten guests' energies by 0.003 eV (3%) on average, and at most by 0.019. A search with about three times the starts, and harder shakes, changed one of 32 cases drawn at random by over 0.01 eV: an interstitial H, by 0.08. None of those guests had a lone pair.", "segregation_energy_on_the_site_nearest_the_fault's_middle_eV": {"r2SCAN": -0.034, "HSE06": -0.06, "PBEsol": -0.005}, "agreement": "A method is within 0.01 of zero, so the sign is unsure. They span 0.055, or 167% of their mean size.", "lowest_site_near_the_fault": {"height_ang": -2.92, "segregation_energy_eV": {"r2SCAN": -0.048, "HSE06": -0.06, "PBEsol": -0.03}}, "sites": [{"height_ang": -0.32, "segregation_energy_eV": {"r2SCAN": -0.034, "HSE06": -0.06, "PBEsol": -0.005}, "r2SCAN": {"without_the_guest": {"stacking": "cubic", "neighbours_ang": "3 Ga at 1.947, 1 Ga at 1.954", "bader_charge_e": -1.66}, "neighbours_ang": "3 Ga at 2.420, 1 Ga at 2.456", "move_off_the_site_ang": 0.07, "bader_charge_e": -0.66, "gap_on_a_mesh_that_misses_the_band_edges_eV": 2.8}}, {"height_ang": 2.27, "segregation_energy_eV": {"r2SCAN": 0.179, "HSE06": 0.172, "PBEsol": 0.186}, "r2SCAN": {"without_the_guest": {"stacking": "cubic", "neighbours_ang": "3 Ga at 1.947, 1 Ga at 1.954", "bader_charge_e": -1.66}, "neighbours_ang": "4 Ga at 2.425", "move_off_the_site_ang": 0.05, "bader_charge_e": -0.67, "gap_on_a_mesh_that_misses_the_band_edges_eV": 2.75}}, {"height_ang": -2.92, "segregation_energy_eV": {"r2SCAN": -0.048, "HSE06": -0.06, "PBEsol": -0.03}, "r2SCAN": {"without_the_guest": {"stacking": "hexagonal", "neighbours_ang": "3 Ga at 1.946, 1 Ga at 1.952", "bader_charge_e": -1.66}, "neighbours_ang": "3 Ga at 2.421, 1 Ga at 2.458", "move_off_the_site_ang": 0.06, "bader_charge_e": -0.66, "gap_on_a_mesh_that_misses_the_band_edges_eV": 2.84}}, {"height_ang": 4.87, "segregation_energy_eV": {"r2SCAN": 0.256}, "r2SCAN": {"without_the_guest": {"stacking": "hexagonal", "neighbours_ang": "3 Ga at 1.946, 1 Ga at 1.952", "bader_charge_e": -1.67}, "neighbours_ang": "3 Ga at 2.425, 1 Ga at 2.431", "move_off_the_site_ang": 0.05, "bader_charge_e": -0.68, "gap_on_a_mesh_that_misses_the_band_edges_eV": 2.75}}, {"height_ang": -10.69, "segregation_energy_eV": {"r2SCAN": 0.0}, "r2SCAN": {"without_the_guest": {"stacking": "hexagonal", "neighbours_ang": "3 Ga at 1.946, 1 Ga at 1.952", "bader_charge_e": -1.67}, "neighbours_ang": "3 Ga at 2.426, 1 Ga at 2.454", "move_off_the_site_ang": 0.09, "bader_charge_e": -0.68, "gap_on_a_mesh_that_misses_the_band_edges_eV": 2.94}}, {"height_ang": 12.64, "role": "the reference", "stands_at_eV": 0.191, "r2SCAN": {"without_the_guest": {"stacking": "hexagonal", "neighbours_ang": "3 Ga at 1.946, 1 Ga at 1.952", "bader_charge_e": -1.67}, "neighbours_ang": "3 Ga at 2.426, 1 Ga at 2.454", "move_off_the_site_ang": 0.09, "bader_charge_e": -0.68, "gap_on_a_mesh_that_misses_the_band_edges_eV": 2.89}}], "clean_fault_r2SCAN": {"energy_mJ_per_m2": 52.3, "expansion_along_the_normal_ang": 0.009, "volume_for_each_site_ang3": 11.38}, "perfect_crystal_r2SCAN": {"space_group": "P6_3mc (186)", "unstrained_cell_to_which_the_indices_refer": {"a_ang": 3.184, "b_ang": 3.184, "c_ang": 5.184, "alpha": 90.0, "beta": 90.0, "gamma": 120.0}, "bulk_modulus_at_fixed_shape_and_sites_GPa": 197, "unstrained_gap_eV": 2.37}, "structures_r2SCAN": {"about": "The atoms are those nearest the guest, in Å from it, with z along the fault's normal.", "cell_ang": [[9.551, -5.514, 0.0], [0.0, 11.029, 0.0], [-1.592, -0.919, 25.93]], "at_a_height_of_-0.32_ang": ["Te 0.000 0.000 0.000", "Ga 1.956 1.129 0.871", "Ga 0.000 -2.258 0.870", "Ga -1.956 1.129 0.870", "Ga 0.000 0.000 -2.456", "N -1.656 -0.956 -2.637", "N 1.656 -0.956 -2.637", "N 0.000 1.912 -2.637", "N 1.649 2.843 0.066", "N 3.287 0.007 0.066", "N -1.637 -2.850 0.066", "N 1.637 -2.850 0.066", "N -3.287 0.007 0.066", "N -1.650 2.843 0.066", "N 1.648 0.952 2.759", "N 0.000 -1.904 2.759", "N -1.649 0.952 2.759"], "at_the_reference": ["Te 0.000 0.000 0.000", "Ga -1.954 1.128 0.892", "Ga 0.000 -2.256 0.892", "Ga 1.954 1.128 0.892", "Ga 0.000 0.000 -2.454", "N 1.655 0.956 -2.635", "N 0.000 -1.912 -2.635", "N -1.656 0.956 -2.635", "N 1.654 2.838 0.082", "N 3.285 0.013 0.082", "N -1.631 -2.851 0.082", "N 1.631 -2.851 0.082", "N -3.285 0.013 0.082", "N -1.654 2.838 0.082", "Ga 0.000 0.000 3.315", "N -1.645 0.949 2.773", "N 0.000 -1.899 2.773", "N 1.645 0.949 2.773"]}, "run_times": ["r²SCAN relaxation of the perfect crystal, in the DFT code (4 atoms): 12 s on 8 vCPUs (AMD EPYC).", "r²SCAN relaxation of a fault, with single points of it and of the perfect crystal, in the DFT code, 2 runs (20 to 40 atoms): 42 to 134 s each on 16 vCPUs (AMD EPYC).", "a search of a guest's sites and forms on the learned potential PET-MAD (240 atoms): 174 s on 16 vCPUs (Intel Xeon).", "r²SCAN runs of the wide cell without a guest, in the DFT code, 2 runs (240 atoms): 27 to 125 s each on 16 vCPUs (AMD EPYC).", "r²SCAN relaxation and single point of a guest at one site, in the DFT code, 6 runs (240 atoms): 380 to 803 s each on 16 vCPUs (AMD EPYC, Intel Xeon).", "HSE06 single points on r²SCAN's structures, in the DFT code (240 atoms): 7,605 s on 32 vCPUs (AMD EPYC 9755).", "PBEsol search for the perfect crystal's volume, in the DFT code (4 atoms): 4 s on 8 vCPUs (AMD EPYC).", "PBEsol single points on r²SCAN's structures, in the DFT code, 4 runs (240 atoms): 413 to 507 s each on 16 vCPUs (AMD EPYC 9755, Intel Xeon Platinum 8488C)."]}